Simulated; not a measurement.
{"reaction": "Ta(CH3)3Cl2 + O → Ta(CH2)(CH3)2Cl2 + OH", "what": "Abstraction in the gas: O takes H from C.", "about": "One reaction of two uncharged molecules in the gas. The first is a precursor for atomic layer or chemical vapour deposition, a fragment of one or the product of its earlier exchanges, and the other a co-reactant, etchant, by-product or radical that it may meet. Such reactions run where doses overlap, and are only analogues of those on a surface. The reaction was listed by rule, so the same pair may react faster in another way, and its molecules may never have been made. Each is taken as a monomer, though some, such as BH3 and many of Al's, dimerise. Formulas show which atoms are joined, and no multiple bonds.", "method": {"program": "PySCF 2.15.1, in Gaussian basis sets with density fitting. Elements beyond Kr have scalar-relativistic core potentials, and lighter ones no relativity.", "search": "The learned potential OrbMol-v2 searched each molecule's shapes, conformers and spins. It sought the path from random guesses with the bonds half made, and by drawing the free molecules together, and followed each saddle down on both sides. Isomers of one complex are taken to interconvert freely.", "structures": "The lowest few forms of each molecule and the lowest path's saddles were relaxed in ωB97X-D3(BJ), in def2-TZVP with def2-SVP on C and H. So were that path's intermediates, and the reactants' complex and the deepest one where the potential binds them by over 34 kJ/mol, in one whole spin. That functional also gave the harmonic vibrations (by finite differences), the dipoles, the Mayer bond orders and the Hirshfeld charges, whose free atoms are spherical, spin-restricted Hartree–Fock ones.", "energies": "Single points on those structures in def2-TZVPD, with no counterpoise correction. ωB97M-V is the main method, and each molecule has the spin that is lowest in it. Open shells are unrestricted, and so is a singlet saddle, pair's complex or molecule with a partly filled d shell, where ωB97X-D3(BJ) finds that lower. Those states were tested for stability only in that functional, from which the others start. The d⁰ molecules of Cr, Ru and Os were tested too, unless a doubt says otherwise, but are taken as open shells only where all four functionals prefer that by 8 kJ/mol or more, since exact exchange favours it. Other singlet molecules are restricted and untested. r²SCAN has no exact exchange, and usually puts barriers too low. Spin–orbit coupling is left out, but for the levels of free O, OH and halogen atoms, which are from separate first-order PBE0 runs in our DFT code.", "CCSD(T)": "On restricted Hartree–Fock orbitals with a frozen core, in def2-TZVPP, plus MP2's change on going to def2-QZVPP. It isn't extrapolated to a complete basis. Transition metals' outer s and p shells, and the d shells of Ga to Br and In to I, are correlated in these valence bases with no counterpoise correction, which overbinds their saddles and complexes (by up to 26 kJ/mol, or 39%, in a few tests in MP2).", "thermal_terms": "Ideal gases at 1 bar, of rigid rotors with unscaled harmonic vibrations, each in one conformer. The entropy of modes under about 100 cm⁻¹ is damped by Grimme's formula. All the methods share these terms.", "rates": "Transition-state theory from the free reactants over each saddle, with Eckart's tunnelling. That is in series with their meeting, as hard spheres 5 Å across, and with the products' parting, by detailed balance with such a meeting (or for a single product, with its falling apart at kT/h). They're forward rates, in the limit of high pressure, with any complex in a steady state. An error of 10 kJ/mol changes one eightfold at 300 °C. The shared entropies' error can be tenfold too, and isn't in the spread."}, "known_errors": ["Against measurements on small molecules, ωB97M-V missed three of our five marks. Its reaction enthalpies are off by 7 kJ/mol on average (8%) in 27 cases with no transition metal, which passed, and by 20 (24%) in 14 with one, which missed. Its 16 rates of abstraction are off threefold on average, which passed. Its 12 other rates are off twentyfold, and their changes between like cases by 106%, which missed. The worst are its only two of transition metals: Ti(NMe2)4 with NH3 is ten million times too slow, for no known reason, and Fe(CO)4 with H2, which changes spin, 20,000 times too fast. Its 20 activation energies are off by 7 kJ/mol (42%), which missed. In that order CCSD(T), which lacks that Ti case, is off by 6%, 16%, elevenfold, eightfold and 21%. Four more cases have no calculated rate. Nearly all the rates are of silanes and germanes, and none is of Mo, W, Ru, Rh or Ir, nor of an exchange between centres, a silylation, an addition to an oxo or a transfer of O.", "In 47 random cases with a rate, most of them small, a separate search from other random starts gave one over ten times higher in 1 (2%), by 300,000 times, and over ten times lower in 2.", "DFT refines only the potential's lowest saddle for a stage, unless that fails. "], "molecules": {"Ta(CH3)3Cl2": {"spin": "singlet", "reacting_bonds": ["C–H 1.10 Å, order 0.93"], "charges_e": ["Ta +0.68", "C -0.27"], "dipole_D": 0.05, "symmetry_number": 6}, "O": {"spin": "triplet", "dipole_D": 0.0, "symmetry_number": 1}, "Ta(CH2)(CH3)2Cl2": {"search": "This form is from a further search, which made its ligands change places. It's 20 kJ/mol under the first search's in ωB97M-V, from which the path was sought.", "spin": "doublet", "charges_e": ["Ta +0.65"], "dipole_D": 0.53, "symmetry_number": 2}, "OH": {"spin": "doublet", "reacting_bonds": ["O–H 0.98 Å, order 0.99"], "charges_e": ["O -0.17"], "dipole_D": 1.75, "symmetry_number": 1}}, "reaction_enthalpy_at_298_K_kJ_mol": {"ωB97M-V": -22.9, "PW6B95-D3(BJ)": -24.7, "PBE0-D3(BJ)": -30.3, "r²SCAN-D4": -47.6, "CCSD(T)": -17.4, "range": "30.2 kJ/mol, 106% of their mean size", "signs": "agree"}, "of_which_zero_point_kJ_mol": -12.5, "reaction_entropy_at_298_K_J_mol_K": 39.3, "ωB97M-V_reaction_free_energy_at_1_bar_kJ_mol": {"100 °C": -37.7, "200 °C": -41.9, "300 °C": -46.2, "400 °C": -50.6}, "paths": [{"whole_spin": "triplet", "tries": 176, "path": "The lowest found. A lower one may exist.", "stages": [{"saddle_between": "the reactants' complex and the products' complex, by descents on the potential, whose saddle is like this one", "imaginary_mode_cm-1": "1420i", "enthalpy_over_the_free_reactants_at_298_K_kJ_mol": {"ωB97M-V": -125.2, "PW6B95-D3(BJ)": -127.4, "PBE0-D3(BJ)": -134.5, "r²SCAN-D4": -172.5, "CCSD(T)": -137.4, "range": "47.3 kJ/mol, 34% of their mean size", "signs": "agree"}, "of_which_zero_point_kJ_mol": -11.1, "entropy_at_298_K_J_mol_K": -111.4, "parting": ["C–H 1.50 Å, order 0.37"], "forming": ["O–H 1.22 Å, order 0.44"], "other_bonds_between_the_two": ["Ta–O 1.80 Å, order 1.63"], "charge_on_the_first_reactants_atoms_e": 0.31, "spin_on_them": 1.86, "structure_Å": "Ta 0.00 0.00 0.00; C -1.56 -1.09 -1.07; H -1.84 -0.66 -2.04; H -1.26 -2.14 -1.21; H -2.46 -1.07 -0.43; C -1.47 1.70 -0.53; H -1.33 1.15 0.86; H -2.47 1.54 -0.93; H -1.12 2.74 -0.65; C 0.88 -0.37 -2.78; H 1.95 -0.27 -2.61; H 0.46 -1.36 -2.97; H 0.31 0.51 -3.09; Cl 1.35 -1.87 0.24; Cl 1.63 1.62 -0.40; O -0.77 0.35 1.59"}], "lowest_complexes_found": [{"what": "the reactants' complex", "enthalpy_over_the_free_reactants_at_298_K_kJ_mol": {"ωB97M-V": -267.8, "PW6B95-D3(BJ)": -272.5, "PBE0-D3(BJ)": -268.0, "r²SCAN-D4": -308.6, "range": "40.8 kJ/mol, 15% of their mean size", "signs": "agree"}, "entropy_at_298_K_J_mol_K": -78.8, "parting": ["C–H 1.09 Å, order 0.96"], "forming": ["O–H 2.96 Å, order 0.00"], "other_bonds_between_the_two": ["Ta–O 1.70 Å, order 2.24"], "charge_on_the_first_reactants_atoms_e": 0.37, "spin_on_them": 1.96}]}], "rates": {"°C": [100, 200, 300, 400], "log10_rate_constant_cm3_per_molecule_and_s": {"ωB97M-V": [-9.2, -9.2, -9.2, -9.1], "PW6B95-D3(BJ)": [-9.2, -9.2, -9.2, -9.1], "PBE0-D3(BJ)": [-9.2, -9.2, -9.2, -9.1], "r²SCAN-D4": [-9.2, -9.2, -9.2, -9.1], "CCSD(T)": [-9.2, -9.2, -9.2, -9.1], "range": [0.0, 0.0, 0.0, 0.0]}, "ωB97M-V_log10_chance_per_collision": [0.0, 0.0, 0.0, 0.0], "ωB97M-V_limited_at_300_°C_by": "the reactants' meeting, so this is only a ceiling, and the need to line up can make the real rate far lower", "ωB97M-V_tunnelling_factor_at_the_highest_saddle": [1.0, 1.0, 1.0, 1.0]}, "doubts": ["Some of these results are doubtful; see the notes after them."], "notes_on_the_results": {"doubts": ["Its highest saddle lies below the free reactants in electronic energy, where transition-state theory overstates the rate. No barrier was sought on the way into the complex before it.", "At 100 °C and 1 bar a complex's free energy in ωB97M-V is 201 kJ/mol under both the free reactants' and the products'. So once collisions have cooled it the pair can be held there, and the products may come far more slowly than this rate, which counts only free reactants."]}, "run_times": ["search over shapes, conformers and spins, with the learned potential OrbMol-v2, 3 runs (2 to 15 atoms): 9 to 43 s each on 4 vCPUs (AMD EPYC, Intel Xeon).", "ωB97X-D3(BJ) relaxations and vibrations, and single points in four functionals, in PySCF, 2 runs (14 to 15 atoms): 556 to 1,160 s each on 8 vCPUs (AMD EPYC, Intel Xeon).", "ωB97X-D3(BJ) relaxations and vibrations, and single points in four functionals, in PySCF, 2 runs (1 to 2 atoms): 5 to 7 s each on 4 vCPUs (AMD EPYC).", "search for a reaction's path, with the learned potential OrbMol-v2, 2 runs (16 atoms): 330 to 339 s each on 16 vCPUs (AMD EPYC, Intel Xeon).", "ωB97X-D3(BJ) saddle search and vibrations, and single points in four functionals, in PySCF (16 atoms): 1,363 s on 8 vCPUs (AMD EPYC).", "ωB97X-D3(BJ) relaxation of a complex, its vibrations, and single points in four functionals, in PySCF (16 atoms): 1,729 s on 8 vCPUs (AMD EPYC).", "CCSD(T) in a triple-zeta basis, and MP2 in that and a quadruple-zeta one, in PySCF, 2 runs (14 to 16 atoms): 9,853 to 17,404 s each on 32 vCPUs (AMD EPYC, Intel Xeon).", "CCSD(T) in a triple-zeta basis, and MP2 in that and a quadruple-zeta one, in PySCF (15 atoms): 2,307 s on 16 vCPUs (AMD EPYC).", "CCSD(T) in a triple-zeta basis, and MP2 in that and a quadruple-zeta one, in PySCF, 2 runs (1 to 2 atoms): 5 s each on 4 vCPUs (AMD EPYC).", "search for forms with the ligands in other places, with the learned potential OrbMol-v2 (14 atoms): 40 s on 4 vCPUs (AMD EPYC).", "ωB97X-D3(BJ) relaxations and vibrations, and single points in four functionals, in PySCF (14 atoms): 742 s on 16 vCPUs (AMD EPYC)."]}